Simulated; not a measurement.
{"material": "P-3m1 MgCl₂(0001) on P4₂/ncm AuI(001)", "family": "junctions of semiconductors and insulators", "design": {"substrate": "AuI", "film": "MgCl2", "fit": 1}, "method": "One abrupt interface between two stoichiometric slabs in vacuum, at 0 K, with the film strained to the substrate. Indices are on the axes of each space group's standard setting. Each crystal was relaxed beforehand in r²SCAN+rVV10 in VASP. The learned potential PET-MAD ranked its faces and endings, and with D3 chose the arrangement, and but for magnetic metals and some other magnets set the film's thinning and inner displacements and each slab's far face, which DFT holds as they are. r²SCAN+rVV10 in our DFT code (PAW, 480 eV, dipole correction) relaxed up to 6 Å on each side of the interface, and the same atoms of each slab alone, for up to three pairs of endings. The values are those of the pair with the highest work of separation less the cost of its two cuts, which is the potential's less what the bare slabs gain in DFT. Band edges are those of the unstrained bulk crystals in HSE06, plus any spin–orbit shift from r²SCAN in VASP, lined up by the atoms' potentials in each slab's middle, and followed to the interface along any field there.", "check_against_measurements": {"summary": "The valence offsets were compared with published measurements on 103 pairs, whatever face was measured, and the conduction offsets on 40, many of them derived from measured gaps. They were 0.91 and 0.93 eV off (root mean square). Half of the valence offsets were within 0.38 eV, but 19 missed by over 1 eV, and the worst by 3.9 eV. Sorted afterwards, those with a face that is said to be made neutral by a partly filled plane, or with a warning of a field, did no better than predicting no change, and those with a gap of over 6 eV were about 1.2 eV off. The work and the dipole are unchecked. About a fifth of the library was added after this comparison: most of its magnets, ordered alloys and semimetals, every crystal of over 24 atoms, and those with Pr, Nd or a noble gas.", "properties": {"valence offset": {"bar": "missed, with a mean error in a change of 0.92 eV, against a bar of 0.35 and 1.76 for predicting no change", "least_change_taken_as_resolved": "0.95 eV"}, "conduction offset": {"bar": "missed, with a mean error in a change of 0.70 eV, against a bar of 0.35 and 1.42 for predicting no change", "least_change_taken_as_resolved": "0.95 eV"}}}, "warnings": ["Nothing tests how far the two crystals would react in time, or whether this interface could be grown. Other faces, endings or oxygen contents can give very different values."], "substrate": {"formula": "AuI", "space_group": "P4_2/ncm", "lattice_lengths_A": [4.278, 4.278, 13.999], "face": "(001)", "cells_in_the_ending": 1, "outer_planes_before_relaxing": "I, Au₂ at 2.1 Å", "on_the_relaxed_bare_face": "each element's outermost atom lies at a depth of 0.0 Å for I and 2.2 Å for Au", "hse06_gap_eV": 2.1, "r2scan_rvv10_gap_without_spin_orbit_coupling_eV": 1.67, "spin_orbit_coupling_included": true, "bare_ionisation_energy_eV": 5.13, "bare_electron_affinity_eV": 3.03}, "film": {"formula": "MgCl2", "space_group": "P-3m1", "lattice_lengths_A": [3.615, 3.615, 5.845], "face": "(0001)", "cells_in_the_ending": 1, "outer_planes_before_relaxing": "Cl, Mg at 1.4 Å, Cl at 2.7 Å", "on_the_relaxed_bare_face": "each element's outermost atom lies at a depth of 0.0 Å for Cl and 1.4 Å for Mg", "note": "The lattice lengths are the unstrained crystal's, and the bare levels the strained film's.", "hse06_gap_eV": 7.0, "r2scan_rvv10_gap_without_spin_orbit_coupling_eV": 6.38, "spin_orbit_coupling_included": false, "bare_ionisation_energy_eV": 8.92, "bare_electron_affinity_eV": 1.92}, "fit": "5 cells of MgCl₂(0001) on 3 of AuI(001), with [1-100] along [110], in 54.9 Å² and 96 atoms; the film is strained by +0.4% and −3.4% in the plane and +2.2% along its normal", "values": {"valence_offset_eV": -3.78, "conduction_offset_eV": 1.12, "work_of_separation_J_per_m2": 0.17, "shortest_distance_across_A": 3.74, "interface_dipole_eV": 0.01, "alignment": "straddling (type I), with the lower conduction edge in AuI and the higher valence edge in AuI"}, "standard_errors": {}, "definitions": {"valence_offset_eV": "The film's valence edge less the substrate's.", "conduction_offset_eV": "The film's conduction edge less the substrate's.", "work_of_separation_J_per_m2": "The energy to part the interface into two relaxed slabs, with the film still strained.", "shortest_distance_across_A": "The shortest distance between an atom of the substrate and one of the film.", "interface_dipole_eV": "How far joining raises the film's levels against the substrate's, from where a common vacuum level puts them."}, "search": ["the learned potential PET-MAD, with D3's dispersion, relaxed 32 placings, and has a work of separation of 0.20 J/m² for this one", "AuI ends, before relaxing and in one cell of its face, in I, Au₂ at 2.1 Å", "MgCl₂ ends, before relaxing and in one cell of its face, in Cl, Mg at 1.4 Å, Cl at 2.7 Å"], "other_endings": [], "bonding": "shortest distance across 3.74 Å (Cl–I, the film's atom first); contacts within 1.17 times their covalent radii and 0.7 Å of both atoms' shortest: none", "structure": {"cell_A": [[4.278, 4.278, 0.0], [-8.555, 4.278, 0.0], [0.0, 0.0, 56.0]], "symbols": "I Au Au I I Au Au I I Au Au I I Au Au I I Au Au I I Au Au I I Au Au I I Au Au I I Au Au I Cl Mg Cl Cl Mg Cl Cl Mg Cl Cl Mg Cl Cl Mg Cl Cl Mg Cl Cl Mg Cl Cl Mg Cl Cl Mg Cl Cl Mg Cl Cl Mg Cl Cl Mg Cl Cl Mg Cl Cl Mg Cl Cl Mg Cl Cl Mg Cl Cl Mg Cl Cl Mg Cl Cl Mg Cl Cl Mg Cl", "substrate_atoms": 36, "positions_from_the_learned_potential_A": [[-4.28, 6.42, 6.88], [-3.21, 5.35, 9.05], [-5.34, 3.21, 9.05], [-2.14, 4.28, 11.21], [-4.28, 6.42, 13.92], [-1.07, 5.35, 16.06], [-3.21, 7.49, 16.06], [-2.14, 4.28, 18.21], [-4.28, 6.42, 20.92], [-3.2, 5.35, 23.08], [-5.34, 3.22, 23.09], [-2.12, 4.29, 25.24], [0.0, 2.14, 6.88], [1.07, 1.07, 9.05], [-5.34, 7.49, 9.05], [-6.42, 4.28, 11.21], [-0.0, 2.14, 13.92], [-5.35, 5.35, 16.06], [1.07, 3.21, 16.06], [-6.42, 4.28, 18.21], [0.01, 2.15, 20.93], [-7.47, 5.35, 23.09], [-5.34, 7.49, 23.08], [-6.41, 4.28, 25.25], [-4.28, 2.14, 6.88], [1.07, 5.35, 9.05], [-1.07, 3.21, 9.05], [2.14, 4.28, 11.21], [-4.28, 2.14, 13.92], [-1.07, 1.07, 16.06], [-3.21, 3.21, 16.06], [2.14, 4.28, 18.21], [-4.27, 2.15, 20.93], [1.08, 5.35, 23.08], [-1.06, 3.22, 23.09], [2.16, 4.29, 25.24], [1.19, 1.58, 49.12], [-6.79, 3.87, 47.72], [-5.35, 5.3, 46.33], [1.24, 1.63, 43.24], [-6.73, 3.92, 41.85], [-5.3, 5.35, 40.45], [1.24, 1.63, 37.26], [-6.73, 3.92, 35.87], [-5.3, 5.35, 34.48], [1.3, 1.67, 31.39], [-6.68, 3.97, 30.01], [-5.25, 5.41, 28.61], [-1.38, 4.15, 49.12], [-0.8, 2.16, 47.72], [0.63, 3.59, 46.33], [-1.33, 4.2, 43.24], [-0.75, 2.21, 41.85], [0.69, 3.64, 40.45], [-1.33, 4.2, 37.26], [-0.75, 2.21, 35.87], [0.69, 3.64, 34.48], [-1.28, 4.24, 31.39], [-0.7, 2.25, 30.02], [0.72, 3.69, 28.62], [2.04, 5.0, 49.12], [2.62, 3.01, 47.72], [-0.22, 0.17, 46.33], [2.1, 5.05, 43.24], [2.68, 3.06, 41.85], [-0.17, 0.22, 40.45], [2.1, 5.05, 37.26], [2.68, 3.06, 35.87], [-0.17, 0.22, 34.48], [2.14, 5.1, 31.39], [2.72, 3.12, 30.01], [-0.12, 0.27, 28.6], [-3.94, 6.71, 49.12], [-3.37, 4.73, 47.72], [-1.93, 6.16, 46.33], [-3.89, 6.76, 43.24], [-3.31, 4.78, 41.85], [-1.88, 6.21, 40.45], [-3.89, 6.76, 37.26], [-3.31, 4.78, 35.87], [-1.88, 6.21, 34.48], [-3.84, 6.81, 31.38], [-3.26, 4.83, 30.01], [-1.83, 6.26, 28.61], [-4.8, 3.29, 49.12], [0.06, 5.58, 47.72], [-2.79, 2.74, 46.33], [-4.75, 3.34, 43.24], [0.11, 5.63, 41.85], [-2.73, 2.79, 40.45], [-4.75, 3.34, 37.26], [0.11, 5.63, 35.87], [-2.73, 2.79, 34.48], [-4.7, 3.39, 31.39], [0.15, 5.68, 30.02], [-2.69, 2.82, 28.62]], "relaxed_positions_A": [[-4.28, 6.42, 6.88], [-3.21, 5.35, 9.05], [-5.34, 3.21, 9.05], [-2.14, 4.28, 11.21], [-4.28, 6.42, 13.92], [-1.07, 5.35, 16.06], [-3.21, 7.49, 16.06], [-2.14, 4.28, 18.21], [-4.27, 6.42, 20.93], [-3.19, 5.35, 23.07], [-5.34, 3.22, 23.08], [-2.12, 4.3, 25.22], [0.0, 2.14, 6.88], [1.07, 1.07, 9.05], [-5.34, 7.49, 9.05], [-6.42, 4.28, 11.21], [0.0, 2.14, 13.92], [-5.35, 5.35, 16.06], [1.07, 3.21, 16.06], [-6.42, 4.28, 18.21], [0.01, 2.14, 20.93], [-7.47, 5.35, 23.08], [-5.34, 7.5, 23.07], [-6.41, 4.28, 25.23], [-4.28, 2.14, 6.88], [1.07, 5.35, 9.05], [-1.07, 3.21, 9.05], [2.14, 4.28, 11.21], [-4.28, 2.14, 13.92], [-1.07, 1.07, 16.06], [-3.21, 3.21, 16.06], [2.14, 4.28, 18.21], [-4.27, 2.15, 20.93], [1.08, 5.35, 23.07], [-1.06, 3.22, 23.07], [2.16, 4.29, 25.22], [1.18, 1.58, 49.14], [-6.79, 3.87, 47.75], [-5.36, 5.3, 46.36], [1.24, 1.63, 43.26], [-6.74, 3.92, 41.87], [-5.3, 5.35, 40.48], [1.24, 1.63, 37.29], [-6.74, 3.92, 35.9], [-5.3, 5.35, 34.5], [1.29, 1.68, 31.4], [-6.69, 3.97, 30.01], [-5.25, 5.41, 28.62], [-1.38, 4.14, 49.14], [-0.8, 2.16, 47.75], [0.63, 3.59, 46.36], [-1.33, 4.19, 43.26], [-0.75, 2.21, 41.87], [0.68, 3.64, 40.48], [-1.33, 4.19, 37.29], [-0.75, 2.21, 35.9], [0.68, 3.64, 34.5], [-1.28, 4.24, 31.41], [-0.7, 2.25, 30.02], [0.72, 3.68, 28.63], [2.04, 5.0, 49.14], [2.62, 3.01, 47.75], [-0.23, 0.17, 46.36], [2.09, 5.05, 43.26], [2.67, 3.06, 41.87], [-0.17, 0.22, 40.48], [2.09, 5.05, 37.29], [2.67, 3.06, 35.9], [-0.17, 0.22, 34.5], [2.14, 5.09, 31.41], [2.72, 3.11, 30.01], [-0.12, 0.27, 28.62], [-3.95, 6.71, 49.14], [-3.37, 4.72, 47.75], [-1.94, 6.16, 46.36], [-3.9, 6.76, 43.26], [-3.32, 4.77, 41.87], [-1.88, 6.21, 40.48], [-3.9, 6.76, 37.29], [-3.32, 4.77, 35.9], [-1.88, 6.21, 34.5], [-3.84, 6.81, 31.4], [-3.26, 4.82, 30.01], [-1.83, 6.26, 28.62], [-4.8, 3.29, 49.14], [0.05, 5.58, 47.75], [-2.79, 2.73, 46.36], [-4.75, 3.34, 43.26], [0.11, 5.63, 41.87], [-2.74, 2.79, 40.48], [-4.75, 3.34, 37.29], [0.11, 5.63, 35.9], [-2.74, 2.79, 34.5], [-4.7, 3.39, 31.4], [0.15, 5.68, 30.02], [-2.69, 2.82, 28.63]], "largest_force_eV_per_A": 0.014}, "run_times": ["structure search with the learned potential PET-MAD and D3 (96 atoms): 72 s on 16 vCPUs (Intel Xeon).", "r²SCAN+rVV10 potentials and edges of a bulk crystal in our DFT code, 2 runs (3 to 8 atoms): 4 to 5 s each on 16 vCPUs (AMD EPYC).", "HSE06 band edges of a bulk crystal in our DFT code, 2 runs (3 to 8 atoms): 5 to 18 s each on 16 vCPUs (AMD EPYC).", "r²SCAN+rVV10 relaxation of a slab in our DFT code, 3 runs (36 to 96 atoms): 16 to 105 s each on 16 vCPUs (AMD EPYC).", "r²SCAN+rVV10 single point of a slab in our DFT code, 3 runs (36 to 96 atoms): 18 to 100 s each on 16 vCPUs (AMD EPYC, Intel Xeon)."]}